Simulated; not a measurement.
{"title": "The binding of Cu–Cu pairs in RuAl", "host": {"structure": "CsCl type", "space_group": "Pm-3m (221)", "sites_in_the_supercell": 108, "its_shortest_side_Å": 12.7}, "method": "Plane-wave PAW DFT in VASP 6.6.1, at 0 K and with no zero-point energy, in one periodic supercell of the ideal crystal. The learned potential PET-MAD proposed starts, and r²SCAN relaxed them. PBEsol and RPBE are single points on those structures, scaled to each one's own volume, and might themselves prefer others. All three share r²SCAN's corrections for a denser k-mesh and for elastic images. Relaxations were at a fixed lattice, at 420 eV on a 2×2×2 Γ-centred mesh. The pairs' began shaken, and any symmetry that they nearly ended with was then made exact. The guests' values are from final single points at 500 eV, on a 4×4×4 Γ-centred mesh, with Gaussian smearing of 0.2 eV extrapolated to none. The denser mesh is 5×5×5 Γ-centred, with r²SCAN's density held, so VASP warns of its stress and forces, which aren't used. The potential relaxed 15 placings of the pair, and r²SCAN 3 of those: the nearest few, and the potential's lowest. So a lower form, or a bound one further apart, can have been missed. Sites are compared without the correction for images, in the limit where the host is rich in Ru, and another composition can favour another site. No run with a guest had spin.", "definitions": "A binding energy is the total energy of the two lone guests' cells, less that of the pair's cell and the perfect one, so it's positive where they attract. It's corrected for each cell's elastic energy with its periodic images, by point dipoles in an anisotropic continuum, from r²SCAN's stresses and stiffness in all three methods. Each guest is on the site that r²SCAN found lowest for it alone, of those listed as tried, and may shift in a pair. Only the lowest place of each sort is given, and another, such as a second kind of void, can lie within 0.03 eV. The host lacks only the atoms that the guests replace. No further vacancy, antisite or third guest takes part, and nothing precipitates, though any of those may lie far lower. Spins are collinear, with no spin–orbit coupling. A relaxation volume is that by which the free crystal would swell, and a moment is that in the atom's own sphere. A guest's neighbours are the host's atoms up to 0.35 Å beyond its nearest. A lone guest's offset of under 0.1 Å from its site may only be left from a shaken start.", "lab_check": "Pairs in compounds haven't been checked against measurements.", "known_errors": "The cell's size is probably the largest error. Going from 108 to 256 atoms moved r²SCAN's binding energy of the closest pair by 0.004 eV (2%) for Al–Al in Cu and 0.005 (10%) for Cu–Cu in Al, but by 0.08 (48%) for Ti–O in Al, whose greatest fell by 0.06 (60%). So one of under about 0.1 eV may be the cell's, even where the methods agree. Relaxing at the coarser settings can leave 0.02 eV, which is 20% of a weak binding of 0.1 eV. In five cases, denser meshes moved r²SCAN's by up to 0.024 eV (at most 14% of a case's largest), and the other two methods', with the shared correction, by up to 0.04 (at most 42%). In two, a higher cutoff with harder datasets moved them by up to 0.008 eV (5%). Those tests moved a lone guest's relaxation volume by up to 1.3 Å³ (20%). A harder search with the same potential, from another seed, found no lower pair in 6 of 6 cases. All these tests were in Al or Cu, but for one of the self-consistent mesh in Mo. Halving the smearing moves a binding energy by 0.005 eV on average (5% of a weak one), and by up to 0.025. No second code has repeated these values.", "host's_volume_per_atom_Å³": {"r²SCAN": 13.27, "PBEsol": 13.19, "RPBE": 13.78}, "lone_guests_in_r²SCAN": {"Cu": {"site": "in place of Ru", "other_sites_tried_eV_above_it": {"in place of Al": 0.72}, "neighbours_Å": "8 Al at 2.64, 6 Ru at 2.93", "off_its_site_Å": 0.0, "Bader_charge": -0.72, "relaxation_volume_Å³": -0.8, "principal_elastic_dipoles_eV": [-1.0, -1.0, -1.0]}}, "pairs": [{"distance_Å": 3.08, "binding_energy_eV": {"r²SCAN": -0.011, "PBEsol": 0.017, "RPBE": 0.019}, "of_which_the_corrections_eV": {"for_images": 0.002, "to_the_densest_mesh": 0.002}, "r²SCAN": {"their_sites'_distance_Å": 2.98, "shared_neighbours": 4, "change_in_relaxation_volume_Å³": 0.4, "host's_largest_move_Å": 0.08, "first Cu": {"neighbours_Å": "4 Al at 2.63, 4 Al at 2.66, 4 Ru at 2.90, 1 Ru at 2.91", "off_its_site_Å": 0.05, "Bader_charge": -0.72}, "second Cu": {"neighbours_Å": "4 Al at 2.63, 4 Al at 2.66, 4 Ru at 2.90, 1 Ru at 2.91", "off_its_site_Å": 0.05, "Bader_charge": -0.72}}}, {"distance_Å": 4.21, "binding_energy_eV": {"r²SCAN": -0.011, "PBEsol": -0.004, "RPBE": -0.015}, "of_which_the_corrections_eV": {"for_images": 0.001, "to_the_densest_mesh": 0.001}, "r²SCAN": {"their_sites'_distance_Å": 4.22, "shared_neighbours": 4, "change_in_relaxation_volume_Å³": -0.2, "host's_largest_move_Å": 0.1, "first Cu": {"neighbours_Å": "2 Al at 2.63, 6 Al at 2.64, 2 Ru at 2.91, 2 Ru at 2.93, 2 Ru at 2.94", "off_its_site_Å": 0.0, "Bader_charge": -0.73}, "second Cu": {"neighbours_Å": "2 Al at 2.63, 6 Al at 2.64, 2 Ru at 2.91, 2 Ru at 2.93, 2 Ru at 2.94", "off_its_site_Å": 0.0, "Bader_charge": -0.73}}}, {"distance_Å": 5.19, "binding_energy_eV": {"r²SCAN": -0.019, "PBEsol": -0.006, "RPBE": -0.019}, "of_which_the_corrections_eV": {"for_images": 0.001, "to_the_densest_mesh": -0.008}, "r²SCAN": {"their_sites'_distance_Å": 5.17, "shared_neighbours": 1, "change_in_relaxation_volume_Å³": -0.2, "host's_largest_move_Å": 0.06, "first Cu": {"neighbours_Å": "1 Al at 2.60, 1 Al at 2.62, 6 Al at 2.64, 3 Ru at 2.93, 3 Ru at 2.94", "off_its_site_Å": 0.01, "Bader_charge": -0.75}, "second Cu": {"neighbours_Å": "1 Al at 2.60, 1 Al at 2.62, 6 Al at 2.64, 3 Ru at 2.93, 3 Ru at 2.94", "off_its_site_Å": 0.01, "Bader_charge": -0.75}}}], "greatest_binding_energy_of_these_eV": {"r²SCAN": -0.011, "PBEsol": 0.017, "RPBE": 0.019}, "the_methods'_agreement": {"the_closest_form": "is within 0.02 eV of no binding in r²SCAN, PBEsol and RPBE", "each_method's_lowest_form": "is within 0.02 eV of no binding in r²SCAN, PBEsol and RPBE", "methods_that_prefer_another_form_than_r²SCAN's_by_over_0.02_eV": "none"}, "atoms_near_r²SCAN's_lowest_pair_Å": "Cu 0.00 0.00 0.00; Cu 0.00 0.00 3.08; Al 1.53 1.53 4.57; Al 1.53 -1.53 -1.49; Al -1.53 1.53 4.57; Al -1.53 1.53 -1.49; Al -1.53 -1.53 4.57; Al -1.53 -1.53 -1.49; Al 1.53 1.53 -1.49; Al 1.53 -1.53 4.57; Al 1.54 1.54 1.54; Al 1.54 -1.54 1.54; Al -1.54 1.54 1.54; Al -1.54 -1.54 1.54; Ru 0.00 2.90 3.04; Ru 0.00 -2.90 0.04; Ru 2.90 0.00 0.04; Ru 2.90 0.00 3.04; Ru -2.90 0.00 3.04; Ru -2.90 0.00 0.04; Ru 0.00 2.90 0.04; Ru 0.00 -2.90 3.04; Ru 0.00 0.00 5.99; Ru 0.00 0.00 -2.91", "run_times": ["a reference's energy against its size, by r²SCAN in VASP, 3 runs (2 to 4 atoms): 88 to 187 s each on 32 vCPUs (AMD EPYC).", "a reference's energy against its size, by PBEsol in VASP (2 atoms): 73 s on 32 vCPUs (AMD EPYC).", "a reference's energy against its size, by RPBE in VASP (2 atoms): 58 s on 32 vCPUs (Intel Xeon).", "a relaxation by r²SCAN at the quick settings, in VASP, 6 runs (108 atoms): 2,525 to 6,796 s each on 32 vCPUs (AMD EPYC).", "the strained host, for its stiffness, by r²SCAN in VASP, 6 runs (2 atoms): 704 to 907 s each on 32 vCPUs (AMD EPYC, Intel Xeon).", "tests of the perfect cell for a distortion and a moment, by r²SCAN in VASP (108 atoms): 12,940 s on 32 vCPUs (AMD EPYC).", "a single point by r²SCAN at the final settings, and on a denser mesh with its density held, in VASP, 6 runs (108 atoms): 2,471 to 10,833 s each on 32 vCPUs (AMD EPYC, Intel Xeon).", "a search with the learned potential PET-MAD, 3 runs: 55 to 60 s each on 8 vCPUs (AMD EPYC).", "a single point by PBEsol at the final settings, in VASP, 5 runs (108 atoms): 596 to 2,524 s each on 32 vCPUs (AMD EPYC, Intel Xeon).", "a single point by RPBE at the final settings, in VASP, 5 runs (108 atoms): 871 to 3,184 s each on 32 vCPUs (AMD EPYC, Intel Xeon)."]}